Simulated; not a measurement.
{"material": "HfO2 with Ge on 37.5% of the cation sites, stress-free", "wanted": "its permittivity, stiffness and piezoelectric constants", "series": ["HfO2 with n Ge on cation sites, in a cell of 32 formula units, stress-free: the number n changes", "Fluorite oxides with 12 Ge on cation sites, in a cell of 32 formula units, stress-free: the host changes", "HfO2 with 12 X on cation sites, in a cell of 32 formula units, stress-free: the element X changes"], "method": "Plane-wave PAW DFT, at 0 K, in a neutral periodic cell of 32 formula units, Hf20Ge12O64, with a smooth cutoff centred at 570 eV. Structures were searched with the learned potential PET-MAD, and relaxed on the forces of r²SCAN+rVV10. The cations are in one fixed quasi-random arrangement. The search for the tetragonal phase leans against forms in which Hf and Zr lose their eighth bond, so such a form can lie lower. The cell's edges are relaxed and its angles held, but for the monoclinic one.", "phases": {"polar orthorhombic (Pca2₁)": {"not_found": "It relaxed to a structure nearer to the Pbcn phase. It ended 0.24 Å rms from the pure Pbcn phase, with 0 atoms over 0.7 Å from its sites, and 23% of the way to the polar phase."}, "tetragonal (P4₂/nmc)": {"not_found": "It relaxed to a structure nearer to the Pbcn phase. It ended 0.37 Å rms from the pure Pbcn phase, with 6 atoms over 0.7 Å from its sites, and 44% of the way to the tetragonal phase."}, "monoclinic (P2₁/c)": {"not_found": "It relaxed to a structure nearer to the Pbcn phase. It ended 0.25 Å rms from the pure Pbcn phase, with 0 atoms over 0.7 Å from its sites, and 20% of the way to the monoclinic phase."}}, "run_times": ["one phase's search with PET-MAD, and its r²SCAN+rVV10 relaxations, 6 runs (96 atoms): 212 to 364 s each on 8 vCPUs (AMD EPYC)."]}